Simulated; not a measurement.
{"material": "Pnma Ca₂SiO₄(010) on P2/c YTaO₄(001)", "family": "junctions of semiconductors and insulators", "design": {"substrate": "YTaO4", "film": "Ca2SiO4", "fit": 1}, "method": "One abrupt interface between two stoichiometric slabs in vacuum, at 0 K, with the film strained to the substrate. Indices are on the axes of each space group's standard setting. Each crystal was relaxed beforehand in r²SCAN+rVV10 in VASP. The learned potential PET-MAD ranked its faces and endings, and with D3 chose the arrangement, and but for magnetic metals and some other magnets set the film's thinning and inner displacements and each slab's far face, which DFT holds as they are. r²SCAN+rVV10 in our DFT code (PAW, 480 eV, dipole correction) relaxed up to 6 Å on each side of the interface, and the same atoms of each slab alone, for up to three pairs of endings. The values are those of the pair with the highest work of separation less the cost of its two cuts, which is the potential's less what the bare slabs gain in DFT. Band edges are those of the unstrained bulk crystals in HSE06, plus any spin–orbit shift from r²SCAN in VASP, lined up by the atoms' potentials in each slab's middle, and followed to the interface along any field there.", "check_against_measurements": {"summary": "The valence offsets were compared with published measurements on 103 pairs, whatever face was measured, and the conduction offsets on 40, many of them derived from measured gaps. They were 0.91 and 0.93 eV off (root mean square). Half of the valence offsets were within 0.38 eV, but 19 missed by over 1 eV, and the worst by 3.9 eV. Sorted afterwards, those with a face that is said to be made neutral by a partly filled plane, or with a warning of a field, did no better than predicting no change, and those with a gap of over 6 eV were about 1.2 eV off. The work and the dipole are unchecked. About a fifth of the library was added after this comparison: most of its magnets, ordered alloys and semimetals, every crystal of over 24 atoms, and those with Pr, Nd or a noble gas.", "properties": {"valence offset": {"bar": "missed, with a mean error in a change of 0.92 eV, against a bar of 0.35 and 1.76 for predicting no change", "least_change_taken_as_resolved": "0.95 eV"}, "conduction offset": {"bar": "missed, with a mean error in a change of 0.70 eV, against a bar of 0.35 and 1.42 for predicting no change", "least_change_taken_as_resolved": "0.95 eV"}}}, "warnings": ["Only those faces of Ca₂SiO₄ that have small cells were tried, so it may have one of lower energy.", "Nothing tests how far the two crystals would react in time, or whether this interface could be grown. Other faces, endings or oxygen contents can give very different values."], "caution": "Some of these results are doubtful; see the notes after them.", "substrate": {"formula": "YTaO4", "space_group": "P2/c", "lattice_lengths_A": [5.108, 5.432, 5.293], "face": "(001)", "cells_in_the_ending": 1, "outer_planes_before_relaxing": "O, O at 0.5 Å, YTa at 1.3 Å, O at 2.1 Å (the cut goes through a plane of O₂, and leaves it partly filled, with O)", "on_the_relaxed_bare_face": "each element's outermost atom lies at a depth of 0.0 Å for O, 1.1 Å for Ta and 1.1 Å for Y", "hse06_gap_eV": 5.63, "r2scan_rvv10_gap_without_spin_orbit_coupling_eV": 4.56, "spin_orbit_coupling_included": true, "bare_ionisation_energy_eV": 8.63, "bare_electron_affinity_eV": 3.0}, "film": {"formula": "Ca2SiO4", "space_group": "Pnma", "lattice_lengths_A": [11.174, 6.745, 5.072], "face": "(010)", "cells_in_the_ending": 1, "outer_planes_before_relaxing": "Ca, O₂ at 0.4 Å, Ca₂Si₂O₄ at 1.7 Å (the cut goes through a plane of Ca₂, and leaves it partly filled, with Ca)", "on_the_relaxed_bare_face": "each element's outermost atom lies at a depth of 0.0 Å for Ca, 0.0 Å for O and 1.4 Å for Si", "note": "The lattice lengths are the unstrained crystal's, and the bare levels the strained film's.", "hse06_gap_eV": 5.93, "r2scan_rvv10_gap_without_spin_orbit_coupling_eV": 4.7, "spin_orbit_coupling_included": false, "bare_ionisation_energy_eV": 6.36, "bare_electron_affinity_eV": 0.43}, "fit": "1 cell of Ca₂SiO₄(010) on 2 of YTaO₄(001), with [001] along [100], in 55.5 Å² and 168 atoms; the film is strained by +0.7% and −2.8% in the plane and +0.9% along its normal", "values": {"valence_offset_eV": 1.23, "conduction_offset_eV": 1.52, "work_of_separation_J_per_m2": 1.44, "shortest_distance_across_A": 2.2, "interface_dipole_eV": -1.04, "alignment": "staggered (type II), with the lower conduction edge in YTaO₄ and the higher valence edge in Ca₂SiO₄"}, "standard_errors": {}, "definitions": {"valence_offset_eV": "The film's valence edge less the substrate's.", "conduction_offset_eV": "The film's conduction edge less the substrate's.", "work_of_separation_J_per_m2": "The energy to part the interface into two relaxed slabs, with the film still strained.", "shortest_distance_across_A": "The shortest distance between an atom of the substrate and one of the film.", "interface_dipole_eV": "How far joining raises the film's levels against the substrate's, from where a common vacuum level puts them."}, "search": ["the learned potential PET-MAD, with D3's dispersion, relaxed 32 placings, and has a work of separation of 1.49 J/m² for this one", "YTaO₄ ends, before relaxing and in one cell of its face, in O, O at 0.5 Å, YTa at 1.3 Å, O at 2.1 Å (the cut goes through a plane of O₂, and leaves it partly filled, with O)", "Ca₂SiO₄ ends, before relaxing and in one cell of its face, in Ca, O₂ at 0.4 Å, Ca₂Si₂O₄ at 1.7 Å (the cut goes through a plane of Ca₂, and leaves it partly filled, with Ca)"], "other_endings": [], "bonding": "shortest distance across 2.20 Å (O–Y, the film's atom first); contacts within 1.17 times their covalent radii and 0.7 Å of both atoms' shortest: O–Y 3.6 per nm² at 2.20–2.21 Å, Ca–O 9.0 per nm² at 2.22–2.80 Å", "structure": {"cell_A": [[5.108, 0.0, 0.0], [0.0, 10.863, 0.0], [0.0, 0.0, 51.84]], "symbols": "O O Y Ta O O O O Y Ta O O O O Y Ta O O O O Y Ta O O O O Y Ta O O O O Y Ta O O O O Y Ta O O O O Y Ta O O O O Y Ta O O O O Y Ta O O O O Y Ta O O O O Y Ta O O O O Y Ta O O O O Y Ta O O Ca O O Ca Ca Si Si O O O O O O Ca Ca O O Ca Ca Si Si O O O O O O Ca Ca O O Ca Ca Si Si O O O O O O Ca Ca O O Ca Ca Si Si O O O O O O Ca Ca O O Ca Ca Si Si O O O O O O Ca Ca O O Ca Ca Si Si O O O O O O Ca", "substrate_atoms": 84, "positions_from_the_learned_potential_A": [[0.2, 2.72, 6.6], [3.31, 0.32, 6.77], [1.83, 4.14, 7.69], [4.41, 1.51, 7.65], [0.62, 0.37, 8.4], [3.09, 2.47, 8.74], [0.45, 2.99, 9.21], [3.04, 5.03, 9.46], [1.64, 1.29, 10.29], [4.21, 3.82, 10.3], [0.25, 5.04, 11.11], [2.87, 3.03, 11.51], [0.13, 2.42, 11.72], [2.73, 0.44, 12.14], [1.35, 4.16, 12.93], [3.91, 1.66, 12.93], [5.09, 0.44, 13.73], [2.58, 2.38, 14.21], [4.94, 3.05, 14.29], [2.42, 4.99, 14.77], [1.05, 1.27, 15.56], [3.61, 3.77, 15.56], [4.79, 4.99, 16.35], [2.28, 3.05, 16.84], [4.64, 2.38, 16.92], [2.12, 0.44, 17.4], [0.75, 4.16, 18.19], [3.31, 1.66, 18.19], [4.49, 0.44, 18.98], [1.98, 2.41, 19.42], [4.35, 3.05, 19.63], [1.83, 5.0, 20.08], [0.43, 1.25, 20.83], [3.01, 3.78, 20.86], [4.11, 5.12, 21.68], [1.66, 2.89, 21.94], [4.08, 2.47, 22.35], [1.36, 0.33, 22.75], [0.26, 3.96, 23.53], [2.71, 1.48, 23.4], [3.75, 0.33, 24.35], [1.83, 2.57, 24.58], [0.2, 8.15, 6.6], [3.31, 5.75, 6.77], [1.83, 9.57, 7.69], [4.41, 6.94, 7.65], [0.62, 5.81, 8.4], [3.09, 7.9, 8.74], [0.45, 8.42, 9.21], [3.04, 10.46, 9.46], [1.64, 6.72, 10.29], [4.21, 9.25, 10.3], [0.25, 10.48, 11.11], [2.87, 8.46, 11.51], [0.13, 7.85, 11.72], [2.73, 5.88, 12.14], [1.35, 9.59, 12.93], [3.91, 7.09, 12.93], [5.09, 5.88, 13.73], [2.58, 7.81, 14.21], [4.94, 8.48, 14.29], [2.42, 10.42, 14.77], [1.05, 6.7, 15.56], [3.61, 9.21, 15.56], [4.79, 10.42, 16.35], [2.28, 8.48, 16.84], [4.64, 7.81, 16.92], [2.12, 5.88, 17.4], [0.75, 9.59, 18.19], [3.31, 7.09, 18.19], [4.49, 5.88, 18.98], [1.96, 7.83, 19.41], [4.34, 8.49, 19.58], [1.78, 10.4, 20.07], [0.53, 6.71, 20.83], [3.02, 9.22, 20.83], [4.01, 10.57, 21.7], [1.88, 8.22, 22.01], [4.35, 7.99, 22.22], [1.67, 5.65, 22.98], [0.04, 9.69, 23.61], [3.13, 6.82, 23.23], [4.46, 5.93, 24.14], [2.67, 7.82, 24.69], [3.34, 10.58, 45.24], [3.11, 8.26, 44.75], [2.09, 1.73, 45.21], [3.46, 3.33, 43.89], [1.03, 8.57, 43.47], [1.29, 1.26, 43.88], [3.36, 6.9, 43.81], [2.71, 5.43, 44.13], [1.9, 10.62, 43.62], [4.76, 1.15, 43.98], [4.94, 6.73, 43.61], [1.88, 2.15, 42.62], [2.54, 7.32, 42.4], [1.11, 5.47, 42.34], [3.53, 0.36, 42.07], [4.99, 9.38, 41.72], [4.52, 3.76, 41.79], [3.52, 7.97, 40.45], [1.07, 2.63, 40.41], [0.61, 10.06, 40.43], [3.95, 4.58, 40.48], [4.69, 6.04, 40.51], [5.05, 0.71, 40.41], [2.23, 10.14, 40.46], [2.32, 4.64, 40.45], [4.59, 3.86, 39.14], [5.08, 9.29, 39.14], [3.56, 0.22, 38.75], [1.0, 5.65, 38.75], [2.53, 7.45, 38.37], [2.04, 2.02, 38.37], [3.64, 3.28, 37.05], [0.93, 8.71, 37.05], [1.38, 1.29, 37.05], [3.19, 6.72, 37.05], [2.49, 5.22, 37.05], [2.07, 10.66, 37.05], [4.86, 1.22, 37.05], [4.81, 6.64, 37.05], [2.03, 2.02, 35.73], [2.53, 7.45, 35.73], [1.01, 5.65, 35.35], [3.56, 0.22, 35.35], [5.09, 9.29, 34.97], [4.59, 3.86, 34.97], [3.49, 8.02, 33.65], [1.08, 2.59, 33.65], [0.63, 10.02, 33.65], [3.93, 4.58, 33.65], [4.62, 6.08, 33.65], [5.05, 0.65, 33.65], [2.26, 10.1, 33.64], [2.31, 4.66, 33.65], [4.59, 3.86, 32.33], [5.08, 9.29, 32.33], [3.56, 0.22, 31.94], [1.0, 5.65, 31.94], [2.53, 7.45, 31.56], [2.04, 2.02, 31.56], [3.63, 3.25, 30.27], [0.95, 8.73, 30.23], [1.39, 1.29, 30.23], [3.17, 6.68, 30.26], [2.5, 5.17, 30.31], [2.11, 10.68, 30.2], [4.87, 1.22, 30.25], [4.79, 6.61, 30.25], [2.01, 2.1, 28.94], [2.46, 7.36, 28.95], [0.99, 5.5, 28.63], [3.6, 0.36, 28.39], [5.02, 9.31, 28.25], [4.5, 3.8, 28.15], [3.51, 8.12, 27.06], [1.06, 2.59, 26.83], [0.71, 9.95, 26.95], [3.89, 4.6, 26.84], [4.57, 6.09, 27.0], [0.13, 0.58, 26.79], [2.3, 9.94, 27.1], [2.27, 4.8, 26.76], [4.57, 3.78, 25.59], [0.26, 8.92, 25.69], [0.98, 6.54, 25.51]], "relaxed_positions_A": [[0.2, 2.72, 6.6], [3.31, 0.32, 6.77], [1.83, 4.14, 7.69], [4.41, 1.51, 7.65], [0.62, 0.37, 8.4], [3.09, 2.47, 8.74], [0.45, 2.99, 9.21], [3.04, 5.03, 9.46], [1.64, 1.29, 10.29], [4.21, 3.82, 10.3], [0.25, 5.04, 11.11], [2.87, 3.03, 11.51], [0.13, 2.42, 11.72], [2.73, 0.44, 12.14], [1.35, 4.16, 12.93], [3.91, 1.66, 12.93], [5.09, 0.44, 13.73], [2.58, 2.38, 14.21], [4.94, 3.05, 14.29], [2.42, 4.99, 14.77], [1.05, 1.27, 15.56], [3.61, 3.77, 15.56], [4.79, 4.99, 16.35], [2.28, 3.05, 16.84], [4.64, 2.38, 16.92], [2.12, 0.44, 17.4], [0.75, 4.16, 18.19], [3.31, 1.66, 18.19], [4.49, 0.44, 18.98], [1.98, 2.4, 19.42], [4.35, 3.05, 19.62], [1.83, 4.99, 20.06], [0.42, 1.25, 20.84], [3.01, 3.78, 20.85], [4.09, 5.12, 21.67], [1.65, 2.9, 21.93], [4.07, 2.48, 22.33], [1.33, 0.34, 22.76], [0.24, 3.97, 23.53], [2.69, 1.49, 23.39], [3.72, 0.35, 24.36], [1.82, 2.59, 24.58], [0.2, 8.15, 6.6], [3.31, 5.75, 6.77], [1.83, 9.57, 7.69], [4.41, 6.94, 7.65], [0.62, 5.81, 8.4], [3.09, 7.9, 8.74], [0.45, 8.42, 9.21], [3.04, 10.46, 9.46], [1.64, 6.72, 10.29], [4.21, 9.25, 10.3], [0.25, 10.48, 11.11], [2.87, 8.46, 11.51], [0.13, 7.85, 11.72], [2.73, 5.88, 12.14], [1.35, 9.59, 12.93], [3.91, 7.09, 12.93], [5.09, 5.88, 13.73], [2.58, 7.81, 14.21], [4.94, 8.48, 14.29], [2.42, 10.42, 14.77], [1.05, 6.7, 15.56], [3.61, 9.21, 15.56], [4.79, 10.42, 16.35], [2.28, 8.48, 16.84], [4.64, 7.81, 16.92], [2.12, 5.88, 17.4], [0.75, 9.59, 18.19], [3.31, 7.09, 18.19], [4.49, 5.88, 18.98], [1.96, 7.83, 19.4], [4.34, 8.5, 19.57], [1.77, 10.4, 20.06], [0.53, 6.7, 20.83], [3.02, 9.22, 20.82], [3.97, 10.59, 21.7], [1.88, 8.23, 22.0], [4.35, 8.01, 22.21], [1.66, 5.67, 22.95], [-0.01, 9.71, 23.65], [3.13, 6.83, 23.22], [4.46, 5.94, 24.13], [2.68, 7.84, 24.68], [3.33, 10.58, 45.24], [3.1, 8.26, 44.75], [2.08, 1.73, 45.21], [3.45, 3.33, 43.89], [1.02, 8.57, 43.47], [1.28, 1.26, 43.87], [3.35, 6.9, 43.81], [2.7, 5.43, 44.13], [1.89, 10.62, 43.62], [4.75, 1.15, 43.98], [4.93, 6.73, 43.61], [1.87, 2.15, 42.62], [2.53, 7.32, 42.4], [1.1, 5.47, 42.34], [3.51, 0.36, 42.06], [4.98, 9.38, 41.72], [4.5, 3.76, 41.79], [3.51, 7.97, 40.45], [1.06, 2.63, 40.41], [0.6, 10.06, 40.42], [3.93, 4.58, 40.48], [4.68, 6.04, 40.51], [5.03, 0.71, 40.4], [2.22, 10.14, 40.46], [2.31, 4.64, 40.45], [4.58, 3.86, 39.14], [5.07, 9.29, 39.13], [3.55, 0.22, 38.75], [0.99, 5.65, 38.75], [2.52, 7.45, 38.37], [2.02, 2.02, 38.37], [3.62, 3.28, 37.05], [0.92, 8.71, 37.05], [1.37, 1.29, 37.05], [3.17, 6.72, 37.05], [2.48, 5.22, 37.05], [2.06, 10.66, 37.05], [4.85, 1.22, 37.05], [4.8, 6.64, 37.05], [2.02, 2.02, 35.73], [2.52, 7.45, 35.73], [0.99, 5.65, 35.35], [3.55, 0.22, 35.35], [5.07, 9.29, 34.96], [4.57, 3.86, 34.97], [3.47, 8.02, 33.64], [1.06, 2.59, 33.64], [0.62, 10.02, 33.64], [3.92, 4.58, 33.65], [4.61, 6.08, 33.64], [5.03, 0.65, 33.64], [2.25, 10.1, 33.64], [2.29, 4.66, 33.64], [4.58, 3.86, 32.33], [5.07, 9.29, 32.32], [3.55, 0.22, 31.94], [0.99, 5.65, 31.94], [2.52, 7.45, 31.56], [2.02, 2.02, 31.56], [3.62, 3.25, 30.29], [0.94, 8.74, 30.24], [1.38, 1.29, 30.23], [3.16, 6.68, 30.26], [2.48, 5.17, 30.3], [2.1, 10.68, 30.18], [4.86, 1.21, 30.24], [4.78, 6.6, 30.24], [1.99, 2.11, 28.93], [2.44, 7.36, 28.95], [0.98, 5.49, 28.63], [3.59, 0.39, 28.38], [5.02, 9.33, 28.25], [4.47, 3.8, 28.13], [3.52, 8.12, 27.09], [1.03, 2.6, 26.84], [0.72, 9.96, 26.96], [3.87, 4.61, 26.83], [4.57, 6.1, 26.99], [0.13, 0.59, 26.76], [2.31, 9.95, 27.09], [2.25, 4.82, 26.74], [4.54, 3.78, 25.57], [0.27, 8.93, 25.69], [0.97, 6.57, 25.51]], "largest_force_eV_per_A": 0.044}, "notes_on_the_results": {"warnings": ["YTaO₄'s bare levels, and so the dipole, are those of its partly filled plane, and may be far from a real surface's. So may the line-up, where the crystals hardly bond.", "Ca₂SiO₄'s bare levels, and so the dipole, are those of its partly filled plane, and may be far from a real surface's. So may the line-up, where the crystals hardly bond.", "The joined cell has rearranged, moving an atom of O in YTaO₄ by 1.3 Å, and another search could end elsewhere."]}, "run_times": ["structure search with the learned potential PET-MAD and D3 (168 atoms): 384 s on 16 vCPUs (AMD EPYC).", "r²SCAN+rVV10 potentials and edges of a bulk crystal in our DFT code, 2 runs (12 to 28 atoms): 4 to 15 s each on 16 vCPUs (AMD EPYC).", "HSE06 band edges of a bulk crystal in our DFT code (12 atoms): 12 s on 16 vCPUs (AMD EPYC).", "HSE06 band edges of a bulk crystal in our DFT code (28 atoms): 21 s on 60 vCPUs (AMD EPYC).", "r²SCAN+rVV10 relaxation of a slab in our DFT code, 3 runs (84 to 168 atoms): 57 to 1,672 s each on 16 vCPUs (AMD EPYC, Intel Xeon).", "r²SCAN+rVV10 single point of a slab in our DFT code, 3 runs (84 to 168 atoms): 44 to 140 s each on 16 vCPUs (Intel Xeon)."]}